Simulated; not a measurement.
{"film": "amorphous InGaZnO₄ of low density (5.53 g/cm³)", "defect": "an added O₂ molecule", "method": "Plane-wave PAW DFT in our DFT code, at the one k-point (¼, ¼, ¼) and at the film's own fixed lattice. r²SCAN found the structures, with the middle of a smooth cutoff at 330 eV in the searches and then at 540 eV. HSE06, DD-PBE0 and HISS are single points at those structures, at 510 eV. DD-PBE0 has 1/ε∞ = 0.292 of exact exchange, by the film's calculated ε∞, and HISS is a double range-separated hybrid. An even number of electrons was relaxed without spin, and then tested for a lower magnetic state in r²SCAN, but not in the hybrids. \"HSE06, relaxed\" is no single point, but has each structure converged again in HSE06. At each charge DFT relaxed starting structures about the site. Where a first round of those gave a form of the wanted sort, with an even number of electrons, a learned potential proposed more. The lowest form of that sort was taken, which needn't be the lowest in the cell. Where hops were searched, it then settled, step by step, into any lower minimum that it reaches with its charge kept, either over less than 0.2 eV or, if that minimum is no hop away, by a way no higher than its lowest hop. The film wasn't annealed about it. The two added O stay bonded: as a molecule at 0, a superoxide at −1 and a peroxide at −2. Unlike other even forms, the molecule was relaxed with spin, as a triplet, and has to keep at least 1.4 of its spin of 2 on its own atoms. Two separate added O may lie lower, and so may the charge −4, as two oxide ions. The first starts lay within about 3.5 Å of the chosen O, and were followed wherever they relaxed to. No dispersion correction was added, which would lower a molecule's energy in the film. Its turning and rattling are treated as harmonic vibrations, which is crude in a wide void. A hop moves the defect by over 1.5 Å, or changes which anions are bonded to each other. It keeps its charge all the way, and in r²SCAN has a barrier back of at least 0.15 eV. Ways on which the charge leaves for a band weren't aimed at, and don't count. A hop may only cross the void that it's in, and leaving that can take several times as much, so the lowest doesn't show how mobile it is. It starts beside its cell's widest void, so the barriers to leaving that are probably higher than those between narrower places. Only the triplet's moves to other voids were aimed at, and at most sites only to those in which the molecule has at least 1.6 of its spin. That shuts out narrow voids, and any where it shares its spin with the film's O. A way counts if it keeps 1.4 at every minimum, though it may have less at a saddle. Splitting, or bonding to the film's O as a singlet, may be easier. A hop's barrier is r²SCAN's highest saddle over the start, with no zero-point energy or correction for images. Where it has several, those within 0.1 eV of that one were tested too, and some lower ones, as where its prefactor is large. Its rate adds the waiting time over any of them that lengthens the wait by a quarter or more in some method. An untested one may still be the slowest. A rate is along that one way, and counts no time in any minimum but the start. A hop's end may fall further. A single hop may be undone, so these aren't the activation energies of diffusion. Rates are from harmonic transition-state theory with quantum modes and no thermal expansion, times Skodje and Truhlar's tunnelling factor for a parabolic barrier. A prefactor is one saddle's rate divided by exp(−barrier/kT), so it includes the zero-point energy, which the barrier leaves out. Every method's rate has r²SCAN's prefactor, in which any other mode within 15 cm⁻¹ of zero counts as 15. A hop is a site's lowest of its sort in r²SCAN, even where the defect would sooner ionise. A site has no value where none of that sort was converged, and may have none where its search suggests a lower one, so those that have one needn't be typical. Nor has it one in a method in which the hop is shallow, with a filled level at its start or a counted saddle over the conduction edge or within 0.3 eV of it. Of a site's hops that end with the same sort of bonds among anions, only the lowest counts, and none does where a lower way was left unjoined. Two sites that lead to one form and hop count once. Each quantity is over the sites that have it in all the methods shown, if there are at least four, and a method that lacks over a fifth of its sites isn't shown. Any groups are by the metals about the defect's anion at the start.", "film's_making": "The film is modelled by 8 cubic, periodic and stoichiometric cells of 168 atoms, with no surface and no hydrogen of their own. A learned potential cooled each from a melt, at 10 K/ps from 1,900 to 700 K, in a swollen box that it then released, which left it less dense, with wider voids. r²SCAN relaxed the cells to zero pressure, though a cube keeps a shear stress of about 1 GPa, and aged them: it put a vacancy (neutral, and +2) or a proton at each O, or a hydride beside each metal atom, relaxed, undid that and relaxed again, and kept any form that was over 0.04 eV lower with no O–O or metal–metal bond. A wider search can still find lower ones. A sputtered or ALD film isn't made so, and its structure may differ.", "known_errors": {"hops": "At 14 sites of seven such defects in two compositions, r²SCAN's search was repeated with about twice the starts and paths. Two, of F and Cl in an O's place, found lower starts and hadn't ended. Of the others' 14 lowest barriers, eight stayed within 0.05 eV, and six fell, by 3 to 23%, so a lower hop is often missed. Converged again in cells four times as large, in r²SCAN at the lower cutoff, 13 barriers moved by 0.06 eV (root mean square; 4% of their mean), and one of them by about 20%. Another, which moves 26 atoms, didn't converge there. At the same structures, 94 r²SCAN barriers, none of them O₂'s, differed in VASP by 0.05 eV (root mean square; 4% of their mean), and the oxide ion's by 9%. Against the RPA at the same structures, 131 barriers of F, Cl, N₂ and the oxide ion differed by 8% in r²SCAN, 4% in HSE06, 5% in DD-PBE0 and 14% in HISS (root mean squares, over their mean of 1.3 eV). These defects' prefactors weren't tested, and nor was the harmonic approximation."}, "lab_check": {"hops": "We know of no measured barrier or rate that is surely this defect's, so these values are unchecked."}, "density_g/cm³": 5.53, "sites": "8 in 8 cells, each an O that was chosen beside its cell's widest void", "sites_at_which_a_hop_was_found,_by_charge": {"0": 8}, "the barrier of the lowest hop found at charge 0 (O₂ moves to another place), in eV": {"sites": 7, "mean": {"r²SCAN": 1.43, "HSE06": 1.62, "DD-PBE0": 1.62, "HISS": 1.66, "HSE06, relaxed": 1.61}, "standard_deviation": {"r²SCAN": 0.81, "HSE06": 0.98, "DD-PBE0": 0.98, "HISS": 1.03, "HSE06, relaxed": 0.96}, "least": {"r²SCAN": 0.58, "HSE06": 0.57, "DD-PBE0": 0.56, "HISS": 0.53, "HSE06, relaxed": 0.57}, "most": {"r²SCAN": 2.73, "HSE06": 3.24, "DD-PBE0": 3.24, "HISS": 3.38, "HSE06, relaxed": 3.21}, "note": "At 7 of them, in some method and with electrons at the conduction edge, the defect may sooner change its charge."}, "log10 of the rate per second of the lowest hop found at charge 0 (O₂ moves to another place), at 100 °C": {"sites": 7, "mean": {"r²SCAN": -8.2, "HSE06": -10.8, "DD-PBE0": -10.8, "HISS": -11.3, "HSE06, relaxed": -10.7}, "standard_deviation": {"r²SCAN": 11.9, "HSE06": 14.1, "DD-PBE0": 14.2, "HISS": 14.9, "HSE06, relaxed": 14.0}}, "log10 of the rate per second of the lowest hop found at charge 0 (O₂ moves to another place), at 250 °C": {"sites": 7, "mean": {"r²SCAN": -2.7, "HSE06": -4.5, "DD-PBE0": -4.5, "HISS": -4.9, "HSE06, relaxed": -4.4}, "standard_deviation": {"r²SCAN": 8.7, "HSE06": 10.4, "DD-PBE0": 10.4, "HISS": 10.9, "HSE06, relaxed": 10.3}}, "log10 of the rate per second of the lowest hop found at charge 0 (O₂ moves to another place), at 400 °C": {"sites": 7, "mean": {"r²SCAN": 0.4, "HSE06": -1.1, "DD-PBE0": -1.1, "HISS": -1.4, "HSE06, relaxed": -1.0}, "standard_deviation": {"r²SCAN": 7.0, "HSE06": 8.3, "DD-PBE0": 8.4, "HISS": 8.7, "HSE06, relaxed": 8.2}}}